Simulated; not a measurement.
{"reaction": "RhCl(CO) + CH3OH → RhH(CH3O)Cl(CO)", "what": "Oxidative addition in the gas: the metal inserts into the O–H bond of CH3OH.", "about": "One reaction of two uncharged molecules in the gas. The first is a precursor for atomic layer or chemical vapour deposition, a fragment of one or the product of its earlier exchanges, and the other a co-reactant, etchant, by-product or radical that it may meet. Such reactions run where doses overlap, and are only analogues of those on a surface. The reaction was listed by rule, so the same pair may react faster in another way, and its molecules may never have been made. Each is taken as a monomer, though some, such as BH3 and many of Al's, dimerise. Formulas show which atoms are joined, and no multiple bonds.", "method": {"program": "PySCF 2.15.1, in Gaussian basis sets with density fitting. Elements beyond Kr have scalar-relativistic core potentials, and lighter ones no relativity.", "search": "The learned potential OrbMol-v2 searched each molecule's shapes, conformers and spins. It sought the path from random guesses with the bonds half made, and by drawing the free molecules together, and followed each saddle down on both sides. Isomers of one complex are taken to interconvert freely.", "structures": "The lowest few forms of each molecule and the lowest path's saddles were relaxed in ωB97X-D3(BJ), in def2-TZVP with def2-SVP on C and H. So were that path's intermediates, and the reactants' complex and the deepest one where the potential binds them by over 34 kJ/mol, in one whole spin. That functional also gave the harmonic vibrations (by finite differences), the dipoles, the Mayer bond orders and the Hirshfeld charges, whose free atoms are spherical, spin-restricted Hartree–Fock ones.", "energies": "Single points on those structures in def2-TZVPD, with no counterpoise correction. ωB97M-V is the main method, and each molecule has the spin that is lowest in it. Open shells are unrestricted, and so is a singlet saddle, pair's complex or molecule with a partly filled d shell, where ωB97X-D3(BJ) finds that lower. Those states were tested for stability only in that functional, from which the others start. The d⁰ molecules of Cr, Ru and Os were tested too, unless a doubt says otherwise, but are taken as open shells only where all four functionals prefer that by 8 kJ/mol or more, since exact exchange favours it. Other singlet molecules are restricted and untested. r²SCAN has no exact exchange, and usually puts barriers too low. Spin–orbit coupling is left out, but for the levels of free O, OH and halogen atoms, which are from separate first-order PBE0 runs in our DFT code.", "CCSD(T)": "On restricted Hartree–Fock orbitals with a frozen core, in def2-TZVPP, plus MP2's change on going to def2-QZVPP. It isn't extrapolated to a complete basis. Transition metals' outer s and p shells, and the d shells of Ga to Br and In to I, are correlated in these valence bases with no counterpoise correction, which overbinds their saddles and complexes (by up to 26 kJ/mol, or 39%, in a few tests in MP2).", "thermal_terms": "Ideal gases at 1 bar, of rigid rotors with unscaled harmonic vibrations, each in one conformer. The entropy of modes under about 100 cm⁻¹ is damped by Grimme's formula. All the methods share these terms.", "rates": "Transition-state theory from the free reactants over each saddle, with Eckart's tunnelling. That is in series with their meeting, as hard spheres 5 Å across, and with the products' parting, by detailed balance with such a meeting (or for a single product, with its falling apart at kT/h). They're forward rates, in the limit of high pressure, with any complex in a steady state. An error of 10 kJ/mol changes one eightfold at 300 °C. The shared entropies' error can be tenfold too, and isn't in the spread."}, "known_errors": ["Against measurements on small molecules, ωB97M-V missed three of our five marks. Its reaction enthalpies are off by 7 kJ/mol on average (8%) in 27 cases with no transition metal, which passed, and by 20 (24%) in 14 with one, which missed. Its 16 rates of abstraction are off threefold on average, which passed. Its 12 other rates are off twentyfold, and their changes between like cases by 106%, which missed. The worst are its only two of transition metals: Ti(NMe2)4 with NH3 is ten million times too slow, for no known reason, and Fe(CO)4 with H2, which changes spin, 20,000 times too fast. Its 20 activation energies are off by 7 kJ/mol (42%), which missed. In that order CCSD(T), which lacks that Ti case, is off by 6%, 16%, elevenfold, eightfold and 21%. Four more cases have no calculated rate. Nearly all the rates are of silanes and germanes, and none is of Mo, W, Ru, Rh or Ir, nor of an exchange between centres, a silylation, an addition to an oxo or a transfer of O.", "In 47 random cases with a rate, most of them small, a separate search from other random starts gave one over ten times higher in 1 (2%), by 300,000 times, and over ten times lower in 2.", "DFT refines only the potential's lowest saddle for a stage, unless that fails. "], "molecules": {"RhCl(CO)": {"spin": "triplet", "other_spins_over_it_kJ_mol": {"singlet, as one determinant that mixes spins (⟨S²⟩ is 0.80 in ωB97M-V), so the pure spin's gap can be twice this": {"ωB97M-V": 21.3, "PW6B95-D3(BJ)": 18.3, "PBE0-D3(BJ)": 21.6, "r²SCAN-D4": 25.5}}, "charges_e": ["Rh +0.40"], "dipole_D": 4.34, "symmetry_number": 1}, "CH3OH": {"spin": "singlet", "reacting_bonds": ["O–H 0.96 Å, order 0.98"], "charges_e": ["O -0.26"], "dipole_D": 1.78, "symmetry_number": 1}, "RhH(CH3O)Cl(CO)": {"spin": "singlet", "reacting_bonds": ["Rh–O 1.97 Å, order 0.69", "Rh–H 1.49 Å, order 0.93"], "charges_e": ["Rh +0.42"], "dipole_D": 2.7, "symmetry_number": 1}}, "the_parted_bond_in_the_product": "O–H 2.66 Å, order 0.00", "reaction_enthalpy_at_298_K_kJ_mol": {"ωB97M-V": -7.1, "PW6B95-D3(BJ)": -14.6, "PBE0-D3(BJ)": -18.0, "r²SCAN-D4": -66.2, "CCSD(T)": -36.9, "range": "59.1 kJ/mol, 207% of their mean size", "signs": "agree"}, "of_which_zero_point_kJ_mol": -4.0, "reaction_entropy_at_298_K_J_mol_K": -163.4, "ωB97M-V_reaction_free_energy_at_1_bar_kJ_mol": {"100 °C": 53.7, "200 °C": 69.6, "300 °C": 85.3, "400 °C": 100.8}, "paths": [{"whole_spin": "singlet", "tries": 256, "path": "The lowest found. A lower one may exist.", "stages": [{"saddle_between": "the reactants' complex and the product, by descents in DFT", "imaginary_mode_cm-1": "1132i", "enthalpy_over_the_free_reactants_at_298_K_kJ_mol": {"ωB97M-V": 49.7, "PW6B95-D3(BJ)": 38.0, "PBE0-D3(BJ)": 33.4, "r²SCAN-D4": -15.2, "CCSD(T)": 9.9, "range": "64.9 kJ/mol, 222% of their mean size", "signs": "differ"}, "of_which_zero_point_kJ_mol": -6.5, "entropy_at_298_K_J_mol_K": -162.5, "parting": ["O–H 1.47 Å, order 0.28"], "forming": ["Rh–O 2.02 Å, order 0.55", "Rh–H 1.55 Å, order 0.67"], "other_bonds_between_the_two": ["Rh–C 2.46 Å, order 0.15", "Rh–H 2.07 Å, order 0.13"], "charge_on_the_first_reactants_atoms_e": 0.03, "structure_Å": "Rh 0.00 0.00 0.00; C 0.92 0.98 1.22; O 1.49 1.58 2.00; Cl -1.04 -1.21 1.60; C -0.31 -0.14 -2.44; H -0.91 -0.77 -1.69; H -1.06 0.43 -3.01; H 0.20 -0.88 -3.08; O 0.59 0.72 -1.79; H 1.30 -0.13 -0.84"}]}, {"whole_spin": "triplet", "tries": 256, "path": "The lowest found. A lower one may exist.", "stages": [{"saddle_between": "the reactants' complex and the product, by descents in DFT", "imaginary_mode_cm-1": "1218i", "enthalpy_over_the_free_reactants_at_298_K_kJ_mol": {"ωB97M-V": 146.4, "PW6B95-D3(BJ)": 135.3, "PBE0-D3(BJ)": 129.3, "r²SCAN-D4": 81.1, "CCSD(T)": 127.7, "range": "65.3 kJ/mol, 53% of their mean size", "signs": "agree"}, "of_which_zero_point_kJ_mol": -11.6, "entropy_at_298_K_J_mol_K": -132.4, "parting": ["O–H 1.49 Å, order 0.30"], "forming": ["Rh–O 2.02 Å, order 0.51", "Rh–H 1.60 Å, order 0.62"], "charge_on_the_first_reactants_atoms_e": 0.04, "spin_on_them": 1.58, "structure_Å": "Rh 0.00 0.00 0.00; C 1.27 0.41 1.36; O 2.07 0.60 2.14; Cl -1.18 -1.53 1.26; C 0.12 -1.23 -2.74; H 0.09 -2.13 -2.09; H 1.10 -1.17 -3.24; H -0.66 -1.32 -3.50; O -0.16 -0.04 -2.01; H 1.07 0.18 -1.18"}], "lowest_complexes_found": [{"what": "the reactants' complex", "enthalpy_over_the_free_reactants_at_298_K_kJ_mol": {"ωB97M-V": -65.0, "PW6B95-D3(BJ)": -61.2, "PBE0-D3(BJ)": -62.4, "r²SCAN-D4": -73.0, "range": "11.8 kJ/mol, 18% of their mean size", "signs": "agree"}, "entropy_at_298_K_J_mol_K": -126.5, "parting": ["O–H 0.97 Å, order 0.93"], "forming": ["Rh–O 2.41 Å, order 0.22", "Rh–H 2.58 Å, order 0.00"], "charge_on_the_first_reactants_atoms_e": -0.09, "spin_on_them": 1.92}]}], "rates": {"whole_spin": "singlet", "°C": [100, 200, 300, 400], "log10_rate_constant_cm3_per_molecule_and_s": {"ωB97M-V": [-21.4, -19.9, -18.9, -18.1], "PW6B95-D3(BJ)": [-19.8, -18.6, -17.8, -17.2], "PBE0-D3(BJ)": [-19.2, -18.1, -17.4, -16.8], "r²SCAN-D4": [-12.8, -13.0, -13.1, -13.2], "CCSD(T)": [-15.9, -15.5, -15.2, -15.0], "range": [8.6, 6.9, 5.8, 4.9]}, "ωB97M-V_log10_chance_per_collision": [-12.1, -10.6, -9.6, -8.8], "ωB97M-V_limited_at_300_°C_by": "a saddle", "ωB97M-V_tunnelling_factor_at_the_highest_saddle": [2.5, 1.7, 1.4, 1.3]}, "doubts": ["A single product has to lose its energy in collisions, so at a reactor's low pressure the rate can be far lower, or the product may fall apart in another way.", "Some of these results are doubtful; see the notes after them."], "notes_on_the_results": {"doubts": ["The rate is the singlet path's, which the reactants in their lowest spins can reach only by a change of spin. That crossing wasn't calculated, and can make it far slower.", "The triplet path, which the reactants enter with no crossing, gives a log10 rate constant of -26.2 at 300 °C in ωB97M-V, which is what would remain if they never crossed on the way in."]}, "run_times": ["search over shapes, conformers and spins, with the learned potential OrbMol-v2, 3 runs (4 to 10 atoms): 12 to 42 s each on 4 vCPUs (AMD EPYC, Intel Xeon).", "ωB97X-D3(BJ) relaxations and vibrations, and single points in four functionals, in PySCF, 2 runs (4 to 10 atoms): 345 to 914 s each on 16 vCPUs (AMD EPYC, Intel Xeon).", "ωB97X-D3(BJ) relaxations and vibrations, and single points in four functionals, in PySCF (6 atoms): 31 s on 4 vCPUs (AMD EPYC).", "search for a reaction's path, with the learned potential OrbMol-v2, 6 runs (10 atoms): 139 to 399 s each on 16 vCPUs (AMD EPYC, Intel Xeon).", "ωB97X-D3(BJ) saddle search and vibrations, and single points in four functionals, in PySCF, 2 runs (10 atoms): 793 to 2,096 s each on 8 vCPUs (AMD EPYC).", "CCSD(T) in a triple-zeta basis, and MP2 in that and a quadruple-zeta one, in PySCF, 3 runs (10 atoms): 822 to 9,307 s each on 16 vCPUs (AMD EPYC, Intel Xeon).", "ωB97X-D3(BJ) relaxation of a complex, its vibrations, and single points in four functionals, in PySCF (10 atoms): 901 s on 8 vCPUs (AMD EPYC).", "CCSD(T) in a triple-zeta basis, and MP2 in that and a quadruple-zeta one, in PySCF (4 atoms): 470 s on 8 vCPUs (AMD EPYC).", "CCSD(T) in a triple-zeta basis, and MP2 in that and a quadruple-zeta one, in PySCF (6 atoms): 21 s on 4 vCPUs (AMD EPYC)."]}